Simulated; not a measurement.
{"formula": "BaMoON2", "space_group": "C222_1", "property": "band gap", "method": {"name": "HSE06, without phonons or spin–orbit coupling, but for the values that name the coupling", "program": "dft", "known_error": "In our tests on 150 semiconductors to which it gave 1 to 4 eV, HSE06 missed the measured gap by 0.3 eV on average, and was up to about 1 eV too narrow in ionic ones."}, "values": {"band_gap_eV": 1.86, "gap_type": "direct", "valence_top_at": "Γ", "conduction_bottom_at": "Γ", "least_direct_gap_eV": 1.86, "band_gap_with_spin_orbit_eV": 1.85}, "structure": {"cell": {"a": 5.992, "b": 10.04, "c": 14.326}, "sites": [["Ba", "4b", 0, 0.0014, 0.25], ["Ba", "8c", 0.0352, 0.3357, 0.396], ["Mo", "4a", 0.9272, 0, 0], ["Mo", "8c", 0.0476, 0.3251, 0.6452], ["O", "4b", 0, 0.5289, 0.25], ["O", "8c", 0.228, 0.2495, 0.7445], ["N", "8c", 0.0059, 0.1667, 0.581], ["N", "8c", 0.2416, 0.4214, 0.9179], ["N", "8c", 0.2457, 0.0904, 0.0817]], "relaxed_in": "r²SCAN", "starting_structure": "a guess, made by putting other elements into another crystal's structure, and relaxing or resizing it with learned potentials"}, "ground_state": {"method": "r²SCAN", "program": "dft", "energy_above_hull_meV_per_atom": 0, "band_gap_eV": 1.22, "magnetic_order": "none"}, "notes_on_the_results": {"notes": ["The gap with spin–orbit coupling is HSE06's, less the 0.01 eV that the coupling takes from the gap in r²SCAN on this structure."]}, "run_times": {"this_property": ["HSE06 single point with band energies (30 atoms, 42 k-points, bands at 5 k-points): 1.8 min on 32 vCPUs (AMD EPYC).", "r²SCAN+SOC single point with band energies (30 atoms, 24 k-points, with a search for the band edges over many further k-points): 2.0 min on 16 vCPUs (AMD EPYC).", "Together these used 90 vCPU-minutes.", "Of these, the runs added for a study of the band edges with spin–orbit coupling (methods run: r²SCAN+SOC) used 32 vCPU-minutes.", "A calculation may also rest on runs that weren't added for it."]}}